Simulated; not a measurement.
{"material": "R3m MoS₂(0001) on Pnma SnSe(100)", "family": "junctions of semiconductors and insulators", "design": {"substrate": "SnSe", "film": "MoS2 R3m", "fit": 1}, "method": "One abrupt interface between two stoichiometric slabs in vacuum, at 0 K, with the film strained to the substrate. Indices are on the axes of each space group's standard setting. Each crystal was relaxed beforehand in r²SCAN+rVV10 in VASP. The learned potential PET-MAD ranked its faces and endings, and with D3 chose the arrangement, and but for magnetic metals and some other magnets set the film's thinning and inner displacements and each slab's far face, which DFT holds as they are. r²SCAN+rVV10 in our DFT code (PAW, 480 eV, dipole correction) relaxed up to 6 Å on each side of the interface, and the same atoms of each slab alone, for up to three pairs of endings. The values are those of the pair with the highest work of separation less the cost of its two cuts, which is the potential's less what the bare slabs gain in DFT. Band edges are those of the unstrained bulk crystals in HSE06, plus any spin–orbit shift from r²SCAN in VASP, lined up by the atoms' potentials in each slab's middle, and followed to the interface along any field there.", "check_against_measurements": {"summary": "The valence offsets were compared with published measurements on 103 pairs, whatever face was measured, and the conduction offsets on 40, many of them derived from measured gaps. They were 0.91 and 0.93 eV off (root mean square). Half of the valence offsets were within 0.38 eV, but 19 missed by over 1 eV, and the worst by 3.9 eV. Sorted afterwards, those with a face that is said to be made neutral by a partly filled plane, or with a warning of a field, did no better than predicting no change, and those with a gap of over 6 eV were about 1.2 eV off. The work and the dipole are unchecked. About a fifth of the library was added after this comparison: most of its magnets, ordered alloys and semimetals, every crystal of over 24 atoms, and those with Pr, Nd or a noble gas.", "properties": {"valence offset": {"bar": "missed, with a mean error in a change of 0.92 eV, against a bar of 0.35 and 1.76 for predicting no change", "least_change_taken_as_resolved": "0.95 eV"}, "conduction offset": {"bar": "missed, with a mean error in a change of 0.70 eV, against a bar of 0.35 and 1.42 for predicting no change", "least_change_taken_as_resolved": "0.95 eV"}}}, "known_limit": "Our DFT code often warns that a k-mesh, which is shifted off Γ, lacks the crystal's symmetry. For 107 bulk crystals with that warning, the HSE06 gaps were within 0.1 eV of VASP's. Its effect on the slabs is untested.", "warnings": ["Nothing tests how far the two crystals would react in time, or whether this interface could be grown. Other faces, endings or oxygen contents can give very different values."], "substrate": {"formula": "SnSe", "space_group": "Pnma", "lattice_lengths_A": [11.486, 4.112, 4.608], "face": "(100)", "cells_in_the_ending": 1, "outer_planes_before_relaxing": "Sn, Se at 0.3 Å, Se at 2.7 Å", "on_the_relaxed_bare_face": "each element's outermost atom lies at a depth of 0.0 Å for Sn and 0.3 Å for Se", "hse06_gap_eV": 0.98, "r2scan_rvv10_gap_without_spin_orbit_coupling_eV": 0.84, "spin_orbit_coupling_included": true, "bare_ionisation_energy_eV": 4.73, "bare_electron_affinity_eV": 3.75}, "film": {"formula": "MoS2", "space_group": "R3m", "lattice_lengths_A": [3.178, 3.178, 18.608], "face": "(0001)", "cells_in_the_ending": 1, "outer_planes_before_relaxing": "S, Mo at 1.6 Å", "on_the_relaxed_bare_face": "each element's outermost atom lies at a depth of 0.0 Å for S and 1.6 Å for Mo", "note": "The lattice lengths are the unstrained crystal's, and the bare levels the strained film's.", "hse06_gap_eV": 1.41, "r2scan_rvv10_gap_without_spin_orbit_coupling_eV": 1.02, "spin_orbit_coupling_included": true, "bare_ionisation_energy_eV": 5.64, "bare_electron_affinity_eV": 4.23}, "fit": "9 cells of MoS₂(0001) on 4 of SnSe(100), with [11-20] along [001], in 75.8 Å² and 172 atoms; the film is strained by −0.4% and −3.3% in the plane and +1.3% along its normal", "values": {"valence_offset_eV": -0.7, "conduction_offset_eV": -0.27, "work_of_separation_J_per_m2": 0.36, "shortest_distance_across_A": 3.39, "interface_dipole_eV": 0.21, "alignment": "staggered (type II), with the lower conduction edge in MoS₂ and the higher valence edge in SnSe"}, "standard_errors": {}, "definitions": {"valence_offset_eV": "The film's valence edge less the substrate's.", "conduction_offset_eV": "The film's conduction edge less the substrate's.", "work_of_separation_J_per_m2": "The energy to part the interface into two relaxed slabs, with the film still strained.", "shortest_distance_across_A": "The shortest distance between an atom of the substrate and one of the film.", "interface_dipole_eV": "How far joining raises the film's levels against the substrate's, from where a common vacuum level puts them."}, "search": ["the learned potential PET-MAD, with D3's dispersion, relaxed 32 placings, and has a work of separation of 0.38 J/m² for this one", "SnSe ends, before relaxing and in one cell of its face, in Sn, Se at 0.3 Å, Se at 2.7 Å", "MoS₂ ends, before relaxing and in one cell of its face, in S, Mo at 1.6 Å"], "other_endings": [], "bonding": "shortest distance across 3.39 Å (S–Sn, the film's atom first); contacts within 1.17 times their covalent radii and 0.7 Å of both atoms' shortest: none", "structure": {"cell_A": [[0.0, 9.216, 0.0], [-8.224, -4.608, 0.0], [0.0, 0.0, 60.48]], "symbols": "Sn Se Se Sn Sn Se Se Sn Sn Se Se Sn Sn Se Se Sn Sn Se Se Sn Sn Se Se Sn Sn Se Se Sn Sn Se Se Sn Sn Se Se Sn Sn Se Se Sn Sn Se Se Sn Sn Se Se Sn Sn Se Se Sn Sn Se Se Sn Sn Se Se Sn Sn Se Se Sn S Mo S S Mo S S Mo S S Mo S S Mo S S Mo S S Mo S S Mo S S Mo S S Mo S S Mo S S Mo S S Mo S S Mo S S Mo S S Mo S S Mo S S Mo S S Mo S S Mo S S Mo S S Mo S S Mo S S Mo S S Mo S S Mo S S Mo S S Mo S S Mo S S Mo S S Mo S S Mo S S Mo S S Mo S S Mo S S Mo S", "substrate_atoms": 64, "positions_from_the_learned_potential_A": [[-1.04, 4.13, 7.55], [-3.1, 2.27, 7.86], [-1.05, 4.58, 10.26], [-3.1, 1.81, 10.56], [-1.03, 2.87, 13.32], [-3.08, 0.09, 13.65], [-1.03, 2.39, 16.04], [-3.08, 0.56, 16.38], [-1.03, 4.04, 19.06], [-3.08, 2.22, 19.4], [-1.03, 4.52, 21.79], [-3.08, 1.74, 22.12], [-1.01, 2.86, 24.88], [-3.06, 0.06, 25.09], [-1.02, 2.43, 27.58], [-3.06, 0.54, 27.8], [-1.04, -0.48, 7.55], [-3.1, 6.88, 7.86], [-1.05, -0.03, 10.26], [-3.1, 6.42, 10.56], [-1.03, 7.48, 13.32], [-3.08, 4.7, 13.65], [-1.03, 7.0, 16.04], [-3.08, 5.17, 16.38], [-1.03, -0.56, 19.06], [-3.08, 6.82, 19.4], [-1.03, -0.09, 21.79], [-3.08, 6.35, 22.12], [-1.0, 7.43, 24.89], [-3.07, 4.69, 25.14], [-1.01, 7.0, 27.6], [-3.06, 5.13, 27.88], [-5.16, -0.48, 7.55], [-7.21, -2.34, 7.86], [-5.16, -0.03, 10.26], [-7.21, -2.8, 10.56], [-5.14, -1.74, 13.32], [-7.2, 4.7, 13.65], [-5.14, -2.22, 16.04], [-7.2, 5.17, 16.38], [-5.14, -0.56, 19.06], [-7.2, -2.39, 19.4], [-5.14, -0.09, 21.79], [-7.2, -2.87, 22.12], [-5.12, -1.78, 24.89], [-7.18, 4.68, 25.15], [-5.11, -2.21, 27.59], [-7.19, 5.17, 27.88], [-5.16, 4.13, 7.55], [-7.21, 2.27, 7.86], [-5.16, 4.58, 10.26], [-7.21, 1.81, 10.56], [-5.14, 2.87, 13.32], [-7.2, 0.09, 13.65], [-5.14, 2.39, 16.04], [-7.2, 0.56, 16.38], [-5.14, 4.04, 19.06], [-7.2, 2.22, 19.4], [-5.14, 4.52, 21.79], [-7.2, 1.74, 22.12], [-5.12, 2.85, 24.88], [-7.17, 0.07, 25.15], [-5.11, 2.42, 27.58], [-7.16, 0.55, 27.88], [-5.89, 1.64, 52.93], [-4.97, 3.17, 51.35], [-5.9, 1.64, 49.78], [-7.69, 1.63, 46.75], [-6.77, 3.17, 45.18], [-7.69, 1.63, 43.61], [-6.78, 3.17, 40.46], [-5.86, 1.63, 38.89], [-6.78, 3.17, 37.32], [-5.84, 1.63, 34.29], [-4.92, 3.16, 32.72], [-5.84, 1.62, 31.15], [-5.89, 4.71, 52.93], [-4.97, 6.24, 51.35], [-5.9, 4.71, 49.78], [-7.69, 4.7, 46.75], [-6.77, -2.98, 45.18], [-7.69, 4.7, 43.61], [-6.78, -2.98, 40.46], [-5.86, 4.7, 38.89], [-6.78, -2.98, 37.32], [-5.84, 4.7, 34.29], [-4.92, 6.23, 32.72], [-5.83, 4.7, 31.15], [-5.89, -1.44, 52.93], [-4.97, 0.1, 51.35], [-5.9, -1.44, 49.78], [-7.69, -1.44, 46.75], [-6.77, 0.09, 45.18], [-7.69, -1.44, 43.61], [-6.78, 0.1, 40.46], [-5.86, -1.44, 38.89], [-6.78, 0.09, 37.32], [-5.85, -1.45, 34.29], [-4.93, 0.09, 32.72], [-5.85, -1.45, 31.15], [-3.15, 3.17, 52.93], [-2.23, 4.71, 51.35], [-3.15, 3.17, 49.78], [-4.95, 3.17, 46.75], [-4.03, 4.7, 45.18], [-4.95, 3.17, 43.61], [-4.04, 4.7, 40.46], [-3.11, 3.17, 38.89], [-4.04, 4.7, 37.32], [-3.1, 3.16, 34.29], [-2.19, 4.7, 32.71], [-3.1, 3.15, 31.14], [-3.15, 6.24, 52.93], [-2.23, 7.78, 51.35], [-3.15, 6.24, 49.78], [-4.95, 6.24, 46.75], [-4.03, -1.44, 45.18], [-4.95, 6.24, 43.61], [-4.04, -1.44, 40.46], [-3.11, 6.24, 38.89], [-4.04, -1.44, 37.32], [-3.1, 6.23, 34.29], [-2.17, 7.77, 32.72], [-3.1, 6.24, 31.15], [-3.15, 0.1, 52.93], [-2.23, 1.63, 51.35], [-3.15, 0.1, 49.78], [-4.95, 0.1, 46.75], [-4.03, 1.63, 45.18], [-4.95, 0.09, 43.61], [-4.04, 1.63, 40.46], [-3.11, 0.09, 38.89], [-4.04, 1.63, 37.32], [-3.1, 0.09, 34.29], [-2.18, 1.62, 32.72], [-3.1, 0.09, 31.16], [-0.41, 4.71, 52.93], [-7.72, 1.63, 51.35], [-0.41, 4.71, 49.78], [-2.21, 4.7, 46.75], [-1.29, 6.24, 45.18], [-2.21, 4.7, 43.61], [-1.29, 6.24, 40.46], [-0.37, 4.7, 38.89], [-1.3, 6.24, 37.32], [-0.36, 4.7, 34.28], [-7.66, 1.62, 32.71], [-0.37, 4.7, 31.14], [-0.41, 7.78, 52.93], [-7.72, 4.71, 51.35], [-0.41, 7.78, 49.78], [-2.21, 7.78, 46.75], [-1.29, 0.09, 45.18], [-2.21, 7.77, 43.61], [-1.29, 0.1, 40.46], [-0.37, 7.77, 38.89], [-1.3, 0.09, 37.32], [-0.36, 7.77, 34.29], [-7.66, 4.69, 32.72], [-0.35, 7.77, 31.15], [-0.41, 1.64, 52.93], [-7.72, -1.44, 51.35], [-0.41, 1.64, 49.78], [-2.21, 1.63, 46.75], [-1.29, 3.17, 45.18], [-2.21, 1.63, 43.61], [-1.29, 3.17, 40.46], [-0.37, 1.63, 38.89], [-1.3, 3.17, 37.32], [-0.36, 1.62, 34.29], [-7.66, -1.45, 32.72], [-0.36, 1.62, 31.15]], "relaxed_positions_A": [[-1.04, 4.13, 7.55], [-3.1, 2.27, 7.86], [-1.05, 4.58, 10.26], [-3.1, 1.81, 10.56], [-1.03, 2.87, 13.32], [-3.08, 0.09, 13.65], [-1.03, 2.39, 16.04], [-3.08, 0.56, 16.38], [-1.03, 4.04, 19.06], [-3.08, 2.22, 19.4], [-1.03, 4.52, 21.79], [-3.08, 1.74, 22.12], [-1.01, 2.85, 24.87], [-3.07, 0.06, 25.11], [-1.02, 2.42, 27.58], [-3.07, 0.54, 27.79], [-1.04, -0.48, 7.55], [-3.1, 6.88, 7.86], [-1.05, -0.03, 10.26], [-3.1, 6.42, 10.56], [-1.03, 7.48, 13.32], [-3.08, 4.7, 13.65], [-1.03, 7.0, 16.04], [-3.08, 5.17, 16.38], [-1.03, -0.56, 19.06], [-3.08, 6.82, 19.4], [-1.03, -0.09, 21.79], [-3.08, 6.35, 22.12], [-1.01, 7.42, 24.88], [-3.07, 4.69, 25.16], [-1.02, 6.97, 27.6], [-3.07, 5.1, 27.86], [-5.16, -0.48, 7.55], [-7.21, -2.34, 7.86], [-5.16, -0.03, 10.26], [-7.21, -2.8, 10.56], [-5.14, -1.74, 13.32], [-7.2, 4.7, 13.65], [-5.14, -2.22, 16.04], [-7.2, 5.17, 16.38], [-5.14, -0.56, 19.06], [-7.2, -2.39, 19.4], [-5.14, -0.09, 21.79], [-7.2, -2.87, 22.12], [-5.13, -1.8, 24.89], [-7.19, 4.68, 25.18], [-5.12, -2.25, 27.61], [-7.2, 5.14, 27.86], [-5.16, 4.13, 7.55], [-7.21, 2.27, 7.86], [-5.16, 4.58, 10.26], [-7.21, 1.81, 10.56], [-5.14, 2.87, 13.32], [-7.2, 0.09, 13.65], [-5.14, 2.39, 16.04], [-7.2, 0.56, 16.38], [-5.14, 4.04, 19.06], [-7.2, 2.22, 19.4], [-5.14, 4.52, 21.79], [-7.2, 1.74, 22.12], [-5.13, 2.85, 24.87], [-7.16, 0.07, 25.17], [-5.12, 2.41, 27.59], [-7.16, 0.53, 27.86], [-5.9, 1.63, 53.0], [-4.98, 3.16, 51.43], [-5.91, 1.63, 49.86], [-7.7, 1.62, 46.83], [-6.78, 3.16, 45.25], [-7.7, 1.62, 43.68], [-6.79, 3.16, 40.54], [-5.87, 1.62, 38.97], [-6.79, 3.16, 37.4], [-5.85, 1.62, 34.28], [-4.92, 3.16, 32.7], [-5.84, 1.62, 31.13], [-5.9, 4.7, 53.0], [-4.98, 6.24, 51.43], [-5.91, 4.7, 49.86], [-7.7, 4.7, 46.83], [-6.78, -2.98, 45.25], [-7.7, 4.7, 43.68], [-6.79, -2.98, 40.54], [-5.87, 4.7, 38.97], [-6.79, -2.98, 37.4], [-5.84, 4.7, 34.28], [-4.92, 6.24, 32.7], [-5.84, 4.7, 31.13], [-5.9, -1.44, 53.0], [-4.98, 0.09, 51.43], [-5.91, -1.44, 49.86], [-7.7, -1.45, 46.83], [-6.78, 0.09, 45.25], [-7.7, -1.45, 43.68], [-6.79, 0.09, 40.54], [-5.87, -1.45, 38.97], [-6.79, 0.09, 37.4], [-5.85, -1.45, 34.28], [-4.92, 0.09, 32.71], [-5.85, -1.44, 31.12], [-3.16, 3.17, 53.0], [-2.24, 4.7, 51.43], [-3.16, 3.17, 49.86], [-4.96, 3.16, 46.83], [-4.04, 4.7, 45.25], [-4.96, 3.16, 43.68], [-4.05, 4.7, 40.54], [-3.12, 3.16, 38.97], [-4.05, 4.7, 37.4], [-3.1, 3.16, 34.28], [-2.18, 4.7, 32.7], [-3.1, 3.15, 31.12], [-3.16, 6.24, 53.0], [-2.24, 7.77, 51.43], [-3.16, 6.24, 49.86], [-4.96, 6.23, 46.83], [-4.04, -1.45, 45.25], [-4.96, 6.23, 43.68], [-4.05, -1.45, 40.54], [-3.12, 6.23, 38.97], [-4.05, -1.45, 37.4], [-3.1, 6.23, 34.28], [-2.18, 7.77, 32.71], [-3.1, 6.24, 31.13], [-3.16, 0.09, 53.0], [-2.24, 1.63, 51.43], [-3.16, 0.09, 49.86], [-4.96, 0.09, 46.83], [-4.04, 1.62, 45.25], [-4.96, 0.09, 43.68], [-4.05, 1.62, 40.54], [-3.12, 0.09, 38.97], [-4.05, 1.62, 37.4], [-3.1, 0.09, 34.28], [-2.18, 1.62, 32.71], [-3.1, 0.09, 31.15], [-0.42, 4.7, 53.0], [-7.73, 1.63, 51.43], [-0.42, 4.7, 49.86], [-2.22, 4.7, 46.83], [-1.3, 6.23, 45.25], [-2.22, 4.7, 43.68], [-1.3, 6.23, 40.54], [-0.38, 4.7, 38.97], [-1.31, 6.23, 37.4], [-0.37, 4.7, 34.27], [-7.66, 1.62, 32.7], [-0.37, 4.7, 31.12], [-0.42, 7.77, 53.0], [-7.73, 4.7, 51.43], [-0.42, 7.77, 49.86], [-2.22, 7.77, 46.83], [-1.3, 0.09, 45.25], [-2.22, 7.77, 43.68], [-1.3, 0.09, 40.54], [-0.38, 7.77, 38.97], [-1.31, 0.09, 37.4], [-0.36, 7.77, 34.28], [-7.66, 4.7, 32.71], [-0.36, 7.77, 31.13], [-0.42, 1.63, 53.0], [-7.73, -1.44, 51.43], [-0.42, 1.63, 49.86], [-2.22, 1.62, 46.83], [-1.3, 3.16, 45.25], [-2.22, 1.62, 43.68], [-1.3, 3.16, 40.54], [-0.38, 1.62, 38.97], [-1.31, 3.16, 37.4], [-0.36, 1.62, 34.28], [-7.67, -1.45, 32.7], [-0.36, 1.62, 31.13]], "largest_force_eV_per_A": 0.055}, "run_times": ["structure search with the learned potential PET-MAD and D3 (172 atoms): 183 s on 16 vCPUs (Intel Xeon).", "r²SCAN+rVV10 potentials and edges of a bulk crystal in our DFT code, 2 runs (3 to 8 atoms): 9 to 18 s each on 16 vCPUs (AMD EPYC).", "HSE06 band edges of a bulk crystal in our DFT code, 2 runs (3 to 8 atoms): 15 to 17 s each on 16 vCPUs (AMD EPYC).", "r²SCAN+rVV10 relaxation of a slab in our DFT code, 3 runs (64 to 172 atoms): 50 to 299 s each on 16 vCPUs (AMD EPYC, Intel Xeon).", "r²SCAN+rVV10 single point of a slab in our DFT code (172 atoms): 194 s on 60 vCPUs (Intel Xeon).", "r²SCAN+rVV10 single point of a slab in our DFT code, 2 runs (64 to 108 atoms): 73 to 94 s each on 16 vCPUs (AMD EPYC)."]}